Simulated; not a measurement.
{"material": "C2/m TiO(20-1) on Amm2 BaTiO₃(100)", "family": "metals on semiconductors and insulators", "design": {"substrate": "BaTiO3 Amm2", "film": "TiO", "fit": 1}, "method": "One abrupt interface between two stoichiometric slabs in vacuum, at 0 K, with the film strained to the substrate. Indices are on the axes of each space group's standard setting. Each crystal was relaxed beforehand in r²SCAN+rVV10 in VASP. The learned potential PET-MAD ranked its faces and endings, and with D3 chose the arrangement, and but for magnetic metals and some other magnets set the film's thinning and inner displacements and each slab's far face, which DFT holds as they are. r²SCAN+rVV10 in our DFT code (PAW, 480 eV, dipole correction) relaxed up to 6 Å on each side of the interface, and the same atoms of each slab alone, for up to three pairs of endings. The values are those of the pair with the highest work of separation less the cost of its two cuts, which is the potential's less what the bare slabs gain in DFT. Band edges are those of the unstrained bulk crystals in HSE06, plus any spin–orbit shift from r²SCAN in VASP, lined up by the atoms' potentials in each slab's middle, and followed to the interface along any field there.", "check_against_measurements": {"summary": "The barriers were compared with published measurements on 249 pairs, whatever face was measured and with a pair's two barriers related by its measured gap, and were 0.45 eV off for electrons and 0.53 for holes (root mean square), with the largest misses on wide gaps. Their differences between two substrates under one metal beat predicting none, though for electrons only narrowly without the gaps of over 5 eV, but those between two metals on one substrate didn't: they were 0.44 eV off against 0.38, though 70% of those measured at 0.2 eV or more had the right sign. The works were compared with those of 62 pairs, mostly from liquid drops on ceramics or glass and then raised by 28% (the median by which the solid metals' calculated surface energies exceed their liquids' measured surface tensions), and were 0.76 J/m² too high on average, most of all on nitrides, SiC and diamond, and their differences were worse than predicting none (1.04 against 0.54 J/m²). The dipole is unchecked. Where two metals' barriers were calculated to differ by 0.65 eV or more, the measured difference was typically a third of that, so a ranking of metals is the calculation's, and may not hold in real contacts. The 25 electron barriers that were calculated at 0.6 eV or less, with 1.5 eV or more for holes, were 0.5 eV too low on average. About a fifth of the library was added after this comparison: most of its magnets, ordered alloys and semimetals, every crystal of over 24 atoms, and those with Pr, Nd or a noble gas. Eleven electron barriers with those metals, seven of them Cr's, were then 0.77 eV off, or 0.43 without Cr on BN, which was 2.2 eV too low. Three more were stopped unfinished.", "properties": {"electron barrier": {"bar": "missed, with an error in a change of substrate of 0.63 eV, against a bar of 0.40 and 1.31 for predicting no change", "least_change_taken_as_resolved": "0.65 eV"}, "hole barrier": {"bar": "missed, with an error in a change of substrate of 0.80 eV, against a bar of 0.40 and 1.71 for predicting no change", "least_change_taken_as_resolved": "0.8 eV"}}, "failed": {"a barrier's change between two metals on one substrate": "an error of 0.44 eV, against a bar of 0.40 and 0.38 for predicting no change", "work of separation": "an error in a change of 1.04 J/m², against a bar of 0.45 and 0.54 for predicting no change"}}, "known_limit": "Against measurements of liquid metals on crystals with a gap, this method's works of separation did worse than predicting no change. They are those of ideal, clean faces, and can be many times the measured ones, above all on diamond, SiC and nitrides.", "warnings": ["Nothing tests how far the two crystals would react in time, or whether this interface could be grown. Other faces, endings or oxygen contents can give very different values."], "caution": "Some of these results are doubtful; see the notes after them.", "substrate": {"formula": "BaTiO3", "space_group": "Amm2", "lattice_lengths_A": [3.972, 5.668, 5.683], "face": "(100)", "cells_in_the_ending": 1, "outer_planes_before_relaxing": "TiO₂, BaO at 2.0 Å", "on_the_relaxed_bare_face": "each element's outermost atom lies at a depth of 0.0 Å for O, 0.1 Å for Ti and 1.9 Å for Ba", "hse06_gap_eV": 3.52, "r2scan_rvv10_gap_without_spin_orbit_coupling_eV": 2.44, "spin_orbit_coupling_included": true, "bare_ionisation_energy_eV": 7.51, "bare_electron_affinity_eV": 3.99}, "film": {"formula": "TiO", "space_group": "C2/m", "lattice_lengths_A": [9.291, 4.128, 5.825], "face": "(20-1)", "cells_in_the_ending": 1, "outer_planes_before_relaxing": "Ti₃O₂, TiO₃ at 2.1 Å, Ti at 2.3 Å", "on_the_relaxed_bare_face": "each element's outermost atom lies at a depth of 0.0 Å for O and 0.4 Å for Ti", "note": "The lattice lengths are the unstrained crystal's, and the bare levels the strained film's.", "bare_work_function_eV": 2.96}, "fit": "2 cells of TiO(20-1) on 3 of BaTiO₃(100), with [010] along [011], in 48.3 Å² and 135 atoms; the film is strained by −2.8% and −4.0% in the plane and +1.4% along its normal", "values": {"electron_barrier_eV": 0.35, "hole_barrier_eV": 3.16, "work_of_separation_J_per_m2": 3.25, "shortest_distance_across_A": 1.97, "interface_dipole_eV": -1.39}, "standard_errors": {"electron_barrier_eV": 0.2, "hole_barrier_eV": 0.2, "interface_dipole_eV": 0.2}, "definitions": {"electron_barrier_eV": "The substrate's conduction edge less the Fermi level.", "hole_barrier_eV": "The Fermi level less the substrate's valence edge.", "work_of_separation_J_per_m2": "The energy to part the interface into two relaxed slabs, with the film still strained.", "shortest_distance_across_A": "The shortest distance between an atom of the substrate and one of the film.", "interface_dipole_eV": "How far joining raises the film's levels against the substrate's, from where a common vacuum level puts them.", "standard_errors": "Rough allowances for tied endings, a field in a slab, charge in r²SCAN's bands or a semimetal's gap on the k-mesh. They aren't statistical, and leave out the method's own error."}, "search": ["the learned potential PET-MAD, with D3's dispersion, relaxed 64 placings of 4 pairs of endings, and has a work of separation of 3.63 J/m² for this one", "BaTiO₃ ends, before relaxing and in one cell of its face, in TiO₂, BaO at 2.0 Å", "TiO ends, before relaxing and in one cell of its face, in Ti₃O₂, TiO₃ at 2.1 Å, Ti at 2.3 Å"], "other_endings": ["in the same DFT with TiO ending in TiO₃, Ti at 0.3 Å, Ti₃O₂ at 2.2 Å, which ranks 0.47 J/m² behind: electron barrier 0.37 eV, hole barrier 3.14 eV, dipole −2.01 eV and work of separation 2.76 J/m², with a bare work function of 2.36 eV for TiO and Ti–O nearest across (its joined cell's furthest atom, of Ti, moved 0.28 Å; less sure, for charge in r²SCAN's own bands)"], "bonding": "shortest distance across 1.97 Å (Ti–O, the film's atom first); contacts within 1.17 times their covalent radii and 0.7 Å of both atoms' shortest: Ti–O 12.4 per nm² at 1.97–2.06 Å, O–Ti 4.1 per nm² at 2.10–2.17 Å", "structure": {"cell_A": [[4.013, 0.0, 0.0], [0.032, 12.04, 0.0], [0.0, 0.0, 44.8]], "symbols": "Ba O Ti O O Ba O Ti O O Ba O Ti O O Ba O Ti O O Ba O Ti O O Ba O Ti O O Ba O Ti O O Ba O Ti O O Ba O Ti O O Ba O Ti O O Ba O Ti O O Ba O Ti O O Ba O Ti O O Ba O Ti O O Ba O Ti O O Ti O O O Ti O Ti Ti Ti O Ti O O O Ti O Ti Ti Ti O Ti O O O Ti O Ti Ti Ti O Ti O O O Ti O Ti Ti Ti O Ti O O O Ti O Ti Ti Ti O Ti O O O Ti O Ti Ti Ti O", "substrate_atoms": 75, "positions_from_the_learned_potential_A": [[0.04, 12.04, 7.24], [2.07, 2.06, 7.2], [1.98, 1.97, 9.09], [2.05, 0.07, 9.1], [0.07, 2.05, 9.1], [0.01, 0.0, 11.14], [2.07, 2.06, 11.13], [1.97, 1.97, 13.1], [2.06, 0.08, 13.1], [0.09, 2.06, 13.1], [0.01, 0.01, 15.09], [2.07, 2.06, 15.09], [1.97, 1.97, 17.07], [2.06, 0.08, 17.07], [0.09, 2.06, 17.07], [0.01, 0.01, 19.06], [2.07, 2.06, 19.06], [1.99, 1.97, 21.03], [2.06, 0.06, 21.06], [0.09, 2.05, 21.05], [0.03, 0.07, 23.04], [2.07, 2.06, 22.99], [2.05, 2.04, 25.03], [2.05, 0.02, 25.08], [0.05, 2.05, 25.09], [0.02, 4.01, 7.24], [2.08, 6.08, 7.2], [1.99, 5.99, 9.09], [2.06, 4.08, 9.1], [0.08, 6.06, 9.1], [0.02, 4.02, 11.14], [2.08, 6.08, 11.13], [1.98, 5.98, 13.1], [2.07, 4.09, 13.1], [0.1, 6.07, 13.1], [0.02, 4.02, 15.09], [2.08, 6.08, 15.09], [1.98, 5.98, 17.07], [2.07, 4.09, 17.07], [0.1, 6.07, 17.07], [0.02, 4.02, 19.06], [2.08, 6.08, 19.06], [1.99, 5.99, 20.97], [2.07, 4.12, 21.06], [0.11, 6.08, 21.07], [0.04, 4.0, 23.03], [2.08, 6.08, 23.06], [2.06, 6.05, 24.91], [2.06, 4.08, 25.08], [0.06, 6.09, 25.12], [0.03, 8.02, 7.24], [2.09, 10.09, 7.2], [2.01, 10.0, 9.09], [2.07, 8.1, 9.1], [0.09, 10.07, 9.1], [0.03, 8.03, 11.14], [2.09, 10.09, 11.13], [1.99, 9.99, 13.1], [2.08, 8.11, 13.1], [0.11, 10.08, 13.1], [0.03, 8.03, 15.09], [2.09, 10.09, 15.09], [1.99, 9.99, 17.07], [2.08, 8.11, 17.07], [0.11, 10.08, 17.07], [0.03, 8.03, 19.06], [2.09, 10.09, 19.06], [2.0, 10.02, 20.97], [2.09, 8.12, 21.07], [0.12, 10.08, 21.07], [0.05, 8.06, 23.01], [2.09, 10.07, 23.07], [2.07, 10.09, 24.9], [2.07, 8.07, 25.13], [0.07, 10.05, 25.11], [0.07, 8.24, 37.47], [2.06, 0.18, 37.6], [0.08, 10.11, 37.52], [2.08, 8.07, 37.6], [0.08, 12.01, 37.47], [0.07, 8.13, 35.48], [0.08, 10.2, 35.47], [2.06, 0.06, 35.48], [2.08, 8.03, 35.48], [2.09, 10.08, 35.39], [0.05, 0.15, 33.46], [0.08, 10.1, 33.35], [2.08, 8.1, 33.37], [2.06, 0.08, 33.35], [2.09, 10.04, 33.27], [0.05, 0.08, 31.33], [2.08, 8.16, 31.3], [0.08, 10.1, 31.28], [2.09, 12.04, 31.26], [0.08, 8.08, 31.22], [2.09, 10.16, 29.21], [2.08, 8.07, 29.22], [2.05, 0.06, 29.2], [0.08, 10.11, 29.22], [2.06, 1.99, 29.12], [2.08, 10.08, 27.04], [2.06, 0.1, 27.1], [0.05, 2.01, 27.07], [0.08, 10.07, 27.13], [0.05, 0.04, 27.14], [2.06, 2.22, 37.47], [0.07, 6.2, 37.6], [2.07, 4.09, 37.52], [0.05, 2.05, 37.6], [2.08, 5.99, 37.47], [2.07, 2.11, 35.48], [2.07, 4.18, 35.47], [0.06, 6.08, 35.48], [0.06, 2.01, 35.48], [0.06, 4.06, 35.39], [2.08, 6.17, 33.46], [2.07, 4.08, 33.35], [0.06, 2.08, 33.37], [0.07, 6.1, 33.35], [0.06, 4.02, 33.27], [2.08, 6.11, 31.34], [0.06, 2.14, 31.3], [2.07, 4.08, 31.28], [0.07, 6.02, 31.26], [2.07, 2.05, 31.25], [0.06, 4.13, 29.28], [0.06, 2.05, 29.2], [0.06, 6.07, 29.21], [2.07, 4.08, 29.19], [0.07, 8.01, 29.06], [0.06, 4.05, 27.16], [0.07, 6.09, 27.15], [2.07, 8.05, 27.12], [2.07, 3.97, 27.09], [2.07, 6.05, 27.02]], "relaxed_positions_A": [[0.04, 12.04, 7.24], [2.07, 2.06, 7.2], [1.98, 1.97, 9.09], [2.05, 0.07, 9.1], [0.07, 2.05, 9.1], [0.01, 0.0, 11.14], [2.07, 2.06, 11.13], [1.97, 1.97, 13.1], [2.06, 0.08, 13.1], [0.09, 2.06, 13.1], [0.01, 0.01, 15.09], [2.07, 2.06, 15.09], [1.97, 1.97, 17.07], [2.06, 0.08, 17.07], [0.09, 2.06, 17.07], [0.01, 0.01, 19.06], [2.07, 2.06, 19.06], [1.97, 1.98, 21.05], [2.06, 0.06, 21.06], [0.09, 2.05, 21.05], [0.02, 0.04, 23.03], [2.06, 2.05, 23.0], [2.05, 2.04, 25.02], [2.04, 0.02, 25.05], [0.04, 2.06, 25.09], [0.02, 4.01, 7.24], [2.08, 6.08, 7.2], [1.99, 5.99, 9.09], [2.06, 4.08, 9.1], [0.08, 6.06, 9.1], [0.02, 4.02, 11.14], [2.08, 6.08, 11.13], [1.98, 5.98, 13.1], [2.07, 4.09, 13.1], [0.1, 6.07, 13.1], [0.02, 4.02, 15.09], [2.08, 6.08, 15.09], [1.98, 5.98, 17.07], [2.07, 4.09, 17.07], [0.1, 6.07, 17.07], [0.02, 4.02, 19.06], [2.08, 6.08, 19.06], [2.0, 6.01, 21.0], [2.07, 4.11, 21.06], [0.09, 6.07, 21.07], [0.04, 4.0, 23.02], [2.07, 6.08, 23.07], [2.06, 6.01, 24.93], [2.05, 4.08, 25.04], [0.05, 6.08, 25.14], [0.03, 8.02, 7.24], [2.09, 10.09, 7.2], [2.01, 10.0, 9.09], [2.07, 8.1, 9.1], [0.09, 10.07, 9.1], [0.03, 8.03, 11.14], [2.09, 10.09, 11.13], [1.99, 9.99, 13.1], [2.08, 8.11, 13.1], [0.11, 10.08, 13.1], [0.03, 8.03, 15.09], [2.09, 10.09, 15.09], [1.99, 9.99, 17.07], [2.08, 8.11, 17.07], [0.11, 10.08, 17.07], [0.03, 8.03, 19.06], [2.09, 10.09, 19.06], [2.02, 10.02, 21.03], [2.08, 8.09, 21.06], [0.1, 10.08, 21.06], [0.05, 8.08, 23.03], [2.07, 10.06, 23.04], [2.07, 10.12, 24.97], [2.07, 8.06, 25.18], [0.06, 10.05, 25.04], [0.05, 8.31, 37.52], [2.04, 0.25, 37.65], [0.06, 10.18, 37.57], [2.06, 8.14, 37.65], [0.07, 12.08, 37.52], [0.06, 8.2, 35.53], [0.06, 10.27, 35.52], [2.04, 0.13, 35.53], [2.06, 8.1, 35.53], [2.07, 10.15, 35.44], [0.04, 0.22, 33.51], [0.06, 10.17, 33.4], [2.06, 8.17, 33.42], [2.04, 0.16, 33.4], [2.07, 10.11, 33.32], [0.03, 0.14, 31.39], [2.06, 8.24, 31.36], [0.06, 10.14, 31.31], [2.07, 12.04, 31.3], [0.06, 8.11, 31.2], [2.07, 10.21, 29.35], [2.06, 8.15, 29.24], [2.04, 0.07, 29.22], [0.06, 10.05, 29.21], [2.05, 1.96, 29.11], [2.07, 10.07, 27.14], [2.04, 0.11, 27.1], [0.04, 2.0, 27.1], [0.06, 10.1, 27.02], [0.04, 0.04, 27.15], [2.04, 2.29, 37.52], [0.05, 6.27, 37.65], [2.05, 4.16, 37.57], [0.04, 2.12, 37.65], [2.06, 6.06, 37.52], [2.05, 2.18, 35.53], [2.05, 4.25, 35.52], [0.05, 6.15, 35.53], [0.04, 2.08, 35.53], [0.04, 4.13, 35.44], [2.06, 6.24, 33.51], [2.05, 4.15, 33.4], [0.04, 2.15, 33.42], [0.05, 6.18, 33.4], [0.05, 4.09, 33.32], [2.06, 6.16, 31.39], [0.04, 2.22, 31.37], [2.05, 4.13, 31.32], [0.05, 6.03, 31.3], [2.05, 2.09, 31.23], [0.04, 4.17, 29.38], [0.04, 2.11, 29.24], [0.05, 6.08, 29.23], [2.05, 4.03, 29.22], [0.06, 7.98, 29.01], [0.05, 4.03, 27.24], [0.05, 6.07, 27.14], [2.06, 8.02, 27.15], [2.05, 3.94, 27.08], [2.06, 6.02, 27.02]], "largest_force_eV_per_A": 0.065}, "notes_on_the_results": {"warnings": ["The Fermi level has reached r²SCAN's own conduction band, whose carriers hold it back, so the barriers are less sure. The edges are read just behind the relaxed atoms."]}, "run_times": ["structure search with the learned potential PET-MAD and D3 (135 atoms): 529 s on 16 vCPUs (AMD EPYC).", "r²SCAN+rVV10 potentials and edges of a bulk crystal in our DFT code (5 atoms): 17 s on 16 vCPUs (Intel Xeon).", "HSE06 band edges of a bulk crystal in our DFT code (5 atoms): 19 s on 16 vCPUs (Intel Xeon).", "r²SCAN+rVV10 relaxation of a slab in our DFT code, 5 runs (60 to 135 atoms): 61 to 2,525 s each on 16 vCPUs (Intel Xeon).", "r²SCAN+rVV10 single point of a slab in our DFT code, 5 runs (60 to 135 atoms): 58 to 395 s each on 16 vCPUs (Intel Xeon)."]}